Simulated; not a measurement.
{"series": "Adsorption of the fluoromethanes on amorphous InGaZnO₄ with 6.9 OH per nm²", "what_changes": "the number of F", "about": "These values are gathered from the members' own records, and the series may have further members that aren't given here. A pair of members is compared in the methods that have both. The methods disagree on it if two put it in opposite orders, each by more than any stated margin, and it's otherwise too close to tell if one is within that margin. Signs are counted likewise. A percentage is null where the mean size is within the margin. Agreement between methods doesn't show that they're right.", "quantities": [{"quantity": "adsorption energy, in eV", "methods_and_checks": ["Plane-wave PAW DFT, with one adsorbate in a periodic slab's cell. A learned potential proposed the poses, r²SCAN+rVV10 relaxed the best, and the other functionals took its lowest structure, which they relaxed again on metals and left as it was elsewhere, so another form may be lower in them. Each value is for the lowest structure found in which the adsorbate stays whole, counted from the clean slab and the free adsorbate, and is negative for binding. A member that reacted in every start, or in effect in its lowest structure, is missing. Reactions weren't searched for and no barrier was calculated, so a member with no remark on a lower product may be only metastable too. Members can also differ in their cell, as each one's coverage shows, and unlike surfaces in their slab's thickness and in how fully they're ended."], "members": [{"member": "CH4", "note": "0.9 per nm²; no bond to the surface, reaching below the outermost atoms; counted from a metastable form of the clean slab; its class is unchecked against measurements", "r²SCAN+rVV10": -0.27, "rev-vdW-DF2": -0.23, "RPBE-D3": -0.34, "HSE06-D3": -0.28, "ωB97M-V": -0.28}, {"member": "CHF3", "note": "0.9 per nm²; hydrogen-bonded, reaching below the outermost atoms; counted from a metastable form of the clean slab; its class is unchecked against measurements", "r²SCAN+rVV10": -0.51, "rev-vdW-DF2": -0.41, "RPBE-D3": -0.39, "HSE06-D3": -0.41, "ωB97M-V": -0.5}, {"member": "CF4", "note": "0.9 per nm²; no bond to the surface; counted from a metastable form of the clean slab; its class is unchecked against measurements", "r²SCAN+rVV10": -0.35, "rev-vdW-DF2": -0.22, "RPBE-D3": -0.18, "HSE06-D3": -0.23, "ωB97M-V": -0.33}], "agreement": {"margin": 0.05, "all methods": {"on_each_member's_sign": {"agree": 3, "disagree": 0}, "on_each_pair's_order": {"agree": 1, "disagree": 1, "too_close_to_tell": 1}}, "rev-vdW-DF2 against r²SCAN+rVV10": {"on_each_member's_sign": {"agree": 3, "disagree": 0}, "on_each_pair's_order": {"agree": 2, "disagree": 0, "too_close_to_tell": 1}, "mean_difference": 0.09, "mean_absolute_difference_as_percent_of_the_mean_size": 23.9, "mean_absolute_difference_in_changes_between_members_as_percent_of_their_mean_size": 37.5}, "RPBE-D3 against r²SCAN+rVV10": {"on_each_member's_sign": {"agree": 3, "disagree": 0}, "on_each_pair's_order": {"agree": 1, "disagree": 1, "too_close_to_tell": 1}, "mean_difference": 0.0733, "mean_absolute_difference_as_percent_of_the_mean_size": 31.9, "mean_absolute_difference_in_changes_between_members_as_percent_of_their_mean_size": 100.0}, "HSE06-D3 against r²SCAN+rVV10": {"on_each_member's_sign": {"agree": 3, "disagree": 0}, "on_each_pair's_order": {"agree": 2, "disagree": 0, "too_close_to_tell": 1}, "mean_difference": 0.07, "mean_absolute_difference_as_percent_of_the_mean_size": 20.4, "mean_absolute_difference_in_changes_between_members_as_percent_of_their_mean_size": 54.2}, "ωB97M-V against r²SCAN+rVV10": {"on_each_member's_sign": {"agree": 3, "disagree": 0}, "on_each_pair's_order": {"agree": 2, "disagree": 0, "too_close_to_tell": 1}, "mean_difference": 0.00667, "mean_absolute_difference_as_percent_of_the_mean_size": 3.5, "mean_absolute_difference_in_changes_between_members_as_percent_of_their_mean_size": 12.5}}}]}